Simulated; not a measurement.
{"series": "Ordered monolayers: R = dodecyl; bare ZrN(100); 3.18 molecules per nm²", "what_changes": "the head", "about": "These values are gathered from the members' own records, and the series may have further members that aren't given here. A pair of members is compared in the methods that have both. The methods disagree on it if two put it in opposite orders, each by more than any stated margin, and it's otherwise too close to tell if one is within that margin. Signs are counted likewise. A percentage is null where the mean size is within the margin. Agreement between methods doesn't show that they're right.", "quantities": [{"quantity": "the energy of the equation, per molecule, in eV", "methods_and_checks": ["Plane-wave PAW DFT in VASP 6.6.1, at 0 K with no vibrations. rev-vdW-DF2 relaxed the structures, and r²SCAN+rVV10, optB88-vdW and BEEF-vdW are single points on those. This slab is thin: with four more planes, one layer's change of work function went from 0.13 to 0.28 eV, and the energy moved by at most 0.05 eV (4%). These calculations missed our marks against measured monolayers, as their changes of work function are off by 69 to 87%, mostly too negative, and their energies are unchecked. A second, harder search of 55 random layers found a packing over 0.1 eV lower for 3 of them, by up to 0.3 eV (16%). It moved their changes of work function, which depend strongly on the packing, by about 0.14 eV (12%) on average, and by up to 1.6 eV."], "members": [{"member": "R–COOH → RCOO* + ½ H₂", "rev-vdW-DF2": -3.78, "r²SCAN+rVV10": -4.01, "optB88-vdW": -4.35, "BEEF-vdW": -3.63}, {"member": "R–NH₂ → RNH₂*", "rev-vdW-DF2": -1.93, "r²SCAN+rVV10": -2.06, "optB88-vdW": -2.38, "BEEF-vdW": -1.38}, {"member": "R–PO(OH)₂ → RPO₃H* + ½ H₂", "rev-vdW-DF2": -4.77, "r²SCAN+rVV10": -5.07, "optB88-vdW": -5.38, "BEEF-vdW": -4.36}, {"member": "R–SH → RS* + ½ H₂", "rev-vdW-DF2": -2.8, "r²SCAN+rVV10": -3.04, "optB88-vdW": -3.31, "BEEF-vdW": -2.34}], "agreement": {"margin": 0.1, "all methods": {"on_each_member's_sign": {"agree": 4, "disagree": 0}, "on_each_pair's_order": {"agree": 6, "disagree": 0}}, "r²SCAN+rVV10 against rev-vdW-DF2": {"on_each_member's_sign": {"agree": 4, "disagree": 0}, "on_each_pair's_order": {"agree": 6, "disagree": 0}, "mean_difference": -0.225, "mean_absolute_difference_as_percent_of_the_mean_size": 6.8, "mean_absolute_difference_in_changes_between_members_as_percent_of_their_mean_size": 5.5}, "optB88-vdW against rev-vdW-DF2": {"on_each_member's_sign": {"agree": 4, "disagree": 0}, "on_each_pair's_order": {"agree": 6, "disagree": 0}, "mean_difference": -0.535, "mean_absolute_difference_as_percent_of_the_mean_size": 16.1, "mean_absolute_difference_in_changes_between_members_as_percent_of_their_mean_size": 5.7}, "BEEF-vdW against rev-vdW-DF2": {"on_each_member's_sign": {"agree": 4, "disagree": 0}, "on_each_pair's_order": {"agree": 6, "disagree": 0}, "mean_difference": 0.392, "mean_absolute_difference_as_percent_of_the_mean_size": 11.8, "mean_absolute_difference_in_changes_between_members_as_percent_of_their_mean_size": 13.2}}}, {"quantity": "the change of work function, in eV"}]}